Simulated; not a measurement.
{"formula": "MgHf3Mn2", "space_group": "P4/mmm", "property": "orbital make-up of the electronic states", "method": {"name": "r²SCAN, with Löwdin's projections of the states", "program": "our DFT code", "known_error": "In our tests on 61 crystals, our DFT code and VASP agreed within 0.05 eV on a centre and 1 point on a share nine times in ten, but another choice of orbitals often changes a share by 10 to 60% of itself, and typically moves a centre by 0.1 eV, or by 0.3 for an early metal's d and 0.7 for a metal's p."}, "notes": ["Our DFT code projects the states on free atoms' orbitals, made orthogonal by Löwdin's method, and our own script averages over energy, so counts and shares are approximate.", "A shell's centre is the mean energy of the middle 80% of its filled states, over all its element's atoms, and its marks are the means around their 10% and 90% points. Its count includes its share of the bonds, so a formally empty shell has one too.", "Energies are from the Fermi level, and states are counted down to −12 eV, or −17 for Hf 5d. A shell may have gaps between its marks, so its centre is a mean and needn't be a level. Weight in a distant band can pull a mark far out, and the centre too.", "Densities of states are of both spins, and are converged to about 5%, except beside narrow peaks and in dips. Those at the Fermi level are averaged over about 0.1 eV, so beside a steep edge they take in its tail.", "The rest of the states lies in shells that aren't named, such as most elements' outer s, or in no orbital, as between the atoms. Most metals' empty p shells aren't projected on, so their neighbours' counts and shares take in part of that weight.", "These states are calculated without spin–orbit coupling, which would split Hf 5d."], "values": {"filled_shells": {"Hf 5d": {"electrons_per_atom": 3.2, "centre_eV": -2.0, "lower_mark_eV": -3.6, "upper_mark_eV": -0.7}, "Mn 3d": {"electrons_per_atom": 6.0, "centre_eV": -1.27, "lower_mark_eV": -2.7, "upper_mark_eV": -0.5}}, "states_at_the_fermi_level_per_eV_per_atom": 0.27, "mean_states_per_eV_per_atom_in_ranges_from_the_fermi_level": {"−1.5 to 0 eV": 1.43, "−0.3 to 0 eV": 0.45, "0 to 0.3 eV": 0.39, "0 to 1.5 eV": 0.65}, "shares_at_the_fermi_level_percent": {"Hf 5d": 40, "Mn 3d": 28, "the rest": 32}, "states_at_the_fermi_level_per_eV_per_atom_of_its_element": {"Hf 5d": 0.22, "Mn 3d": 0.23}}, "structure": {"cell": {"a": 3.176, "c": 10.68}, "sites": [["Mg", "1a", 0, 0, 0], ["Hf", "1d", 0.5, 0.5, 0.5], ["Hf", "2h", 0.5, 0.5, 0.2146], ["Mn", "2g", 0, 0, 0.3447]], "relaxed_in": "r²SCAN", "starting_structure": "a guess, made by putting other elements into a known structure and scaling its cell"}, "ground_state": {"method": "r²SCAN", "program": "our DFT code", "energy_above_hull_meV_per_atom": 127, "magnetic_order": "none"}, "notes_on_the_results": {"notes": ["Within 1.5 eV of the Fermi level the density of states, per eV and atom and averaged over about 0.1 eV, is highest (2.19) at −1.25 eV. It stays above half of that from −1.53 to −0.33 eV, which reaches beyond those 1.5 eV. Within 1.5 eV of the Fermi level it is lowest (0.26) at −0.05 eV."]}, "run_times": {"this_property": ["Our DFT code, r²SCAN single point with density of states (6 atoms, 484 k-points, 2,646-point k-mesh for the density of states): 40 s on 4 vCPUs (AMD EPYC)."]}}